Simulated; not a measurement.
{"property": "nucleation of a metal on a surface: a small cluster, flat against heaped", "metal": "Ti", "atoms": 6, "substrate": "bare Si(100), with buckled dimers (p(2×2))", "series": ["Ti clusters on bare Si(100), with buckled dimers (p(2×2)), by the number of atoms", "Clusters of 6 atoms on bare Si(100), with buckled dimers (p(2×2)), by the metal", "Clusters of 6 Ti atoms, by the substrate"], "slab": "The slab was cut from the bulk crystal, with 7 atomic layers and an H-capped back. The lowest 2 layers and their H are held. Its cell has 72 atoms. The p(2×2) buckling stands in for the real face's closely related c(4×2).", "method": "Plane-wave PAW DFT, with a dipole correction, a 2×2 k-mesh shifted off Γ and 0.03 eV of Gaussian smearing, from which the energies are extrapolated to none. r²SCAN+rVV10 (cutoff 510 eV) chose the structures. PBEsol (510 eV) and rev-vdW-DF2 (510 eV) relaxed those again wherever they give a value, with no wider search. All are on r²SCAN+rVV10's lattice. HSE06+D3(BJ) (510 eV) gives single points on r²SCAN+rVV10's structures. In the DFT code each final energy had a search for lower electronic states with collinear spins, which doesn't try every magnetic order. There is no spin–orbit, zero-point or thermal term, and no vibrations were calculated. The free atom is in each method's lowest state, which needn't be the real atom's.", "search": "The learned potentials PET-MAD-S v1.6.0 and PET-OMat-S v1.0.0 (with D3) and a third one relaxed 510 random, grown and altered starts, and any that split or came within 4.3 Å of its periodic image was dropped. r²SCAN+rVV10 at 450 eV on a 1×1 k-mesh shifted off Γ began to relax 24 of their low structures, and went on with 7, of which 3 had the full settings. A potential also chose some of the relaxations' steps, but every structure here ends on DFT's own forces (at most 0.06 eV/Å, or 0.08 in the other relaxed methods).", "definitions": "A cluster is heaped if an atom sits on top of others, or stands over 1.2 Å above one and clearly further from the slab, so an upright one counts. Any other is called flat, and can be tilted, puckered or even three-dimensional. Either may be a saddle. One under which a bond of the slab has parted counts apart, as reacted. Reactions, alloying and defects weren't searched for. But for their difference, the energies are of the lower of flat and heaped, and a positive binding is a gain.", "known_errors": "This method missed our own marks against measurements. In r²SCAN+rVV10, dimers' binding on metals had a median error of 47% (0.09 eV; always guessing the measured median gives 34%), too strong in 6 of 14, with the right sign in 10 of 11 changes over 0.1 eV. Lone atoms' binding, nearly all on metals, had a median error of 26% (0.53 eV; always guessing the measured median gives 15%), too strong in 21 of 26, with the right sign in 48 of 62 changes over 0.1 eV. Whether the flat cluster of six is the lower gave the observed wetting in 50 of 59 pairs, and wrongly said 'wets' in 9 and 'does not wet' in 0, while guessing that metals alone are wetted gets 50. No nitride, silica or passivated face was among these. A search of twice the effort from another seed, on 25 random pairs of this sort, ended over 0.1 eV lower for 8 of 129 structures and as much higher for 1 (by at most 1.2 eV, or 11% of that one's binding against free atoms). It found 6 forms that the first hadn't, and missed 3. With a denser mesh (and a metal one layer thicker) or a wider sheet, the binding per atom of 12 clusters of four against free atoms moved by at most 0.09 eV (2%). Heaped less flat moved by at most 0.11 eV (10% of its mean size), but for one case whose new search missed the lowest heap, by 2.0 eV.", "doubts": ["Some of these results are doubtful; see the notes after them."], "note": "Its flat form's atoms differ in height by 2.0 Å, so that form isn't a level layer.", "energies_eV": {"heaped less flat, for the whole cluster (positive if flat is lower)": {"r²SCAN+rVV10": 1.27, "rev-vdW-DF2": 1.15, "HSE06+D3(BJ)": 0.98}, "binding per atom, against lone adatoms": {"r²SCAN+rVV10": -0.15, "PBEsol": -0.1, "rev-vdW-DF2": -0.1, "HSE06+D3(BJ)": 0.16}, "binding of the last atom, against a lone adatom": {"r²SCAN+rVV10": -0.15, "PBEsol": 0.06, "rev-vdW-DF2": -0.16}, "energy per atom over the bulk metal": {"r²SCAN+rVV10": -0.06, "PBEsol": -0.06, "rev-vdW-DF2": 0.07}, "binding per atom, against free atoms": {"r²SCAN+rVV10": 4.94, "PBEsol": 5.88, "rev-vdW-DF2": 5.31, "HSE06+D3(BJ)": 4.69}, "binding against two clusters, of 4 and 2 atoms": {"r²SCAN+rVV10": 0.4, "rev-vdW-DF2": 0.48, "HSE06+D3(BJ)": 0.42}, "binding against two clusters, of 3 and 3 atoms": {"r²SCAN+rVV10": 0.92, "PBEsol": 0.83, "rev-vdW-DF2": 0.58}}, "agreement_on_the_sign": {"heaped less flat, for the whole cluster (positive if flat is lower)": "all 3 methods agree", "binding per atom, against lone adatoms": "the methods disagree"}, "changes_of_form": ["In PBEsol the heaped cluster fell apart."], "reacted_over_the_lowest_intact_in_r²SCAN+rVV10_eV": -0.4, "structures_in_r²SCAN+rVV10": {"surface_cell_ang": [[10.87, 0.0], [0.0, 10.87]], "flat": {"shape": "three-dimensional", "raised_atoms": 0, "distances_between_neighbours_ang": [2.58, 2.72, 2.72, 2.92, 2.92, 2.92, 2.92, 3.33], "each_atom's_nearest_in_the_slab_ang": ["Si 2.56, Si 2.65, Si 2.65, Si 2.69, Si 2.69, Si 2.74", "Si 2.56, Si 2.65, Si 2.65, Si 2.69, Si 2.69, Si 2.74", "Si 2.48, Si 2.48, Si 2.63", "Si 2.48, Si 2.48, Si 2.63", "Si 2.45, Si 2.45, Si 2.59, Si 2.59, Si 2.75", "Si 2.45, Si 2.45, Si 2.59, Si 2.59, Si 2.75"], "heights_over_the_clean_slab's_highest_atom_but_H_ang": [-1.11, -1.11, 0.92, 0.92, 0.77, 0.77], "largest_move_of_a_slab_atom_but_H_ang": 0.75, "bader_charge_e": 5.61, "atoms'_Hirshfeld_moments_muB": [0.5, 0.5, -0.6, -0.6, 0.9, 0.9], "moment_of_the_cell_muB": 2.0, "highest_filled_and_lowest_empty_level_on_the_mesh_from_the_vacuum_eV": [-3.96, -3.81], "binding_within_the_cluster_lifted_off_and_frozen_eV": 8.27, "binding_of_that_frozen_cluster_to_the_slab_eV": 21.35, "distance_to_its_periodic_image_ang": 7.3, "atoms_from_its_middle_ang": ["Ti -1.18 -1.18 -1.30", "Ti 1.18 1.18 -1.30", "Ti 0.91 -0.91 0.73", "Ti -0.91 0.91 0.72", "Ti -2.83 2.83 0.58", "Ti 2.83 -2.83 0.58"], "nearest_slab_atoms_ang": ["Si 5.05 -2.28 -0.29", "Si 2.28 -5.05 -0.29", "Si -2.28 5.05 -0.29", "Si -5.05 2.28 -0.29", "Si 3.10 -0.42 -0.33", "Si -3.10 0.42 -0.33", "Si 0.42 -3.10 -0.33", "Si -0.42 3.10 -0.33", "Si 0.00 0.00 -3.25", "Si 1.42 -1.42 -1.81", "Si -1.42 1.42 -1.81", "Si 2.75 2.74 -2.91", "Si -2.75 -2.74 -2.91", "Si 3.97 -3.97 -1.65", "Si -3.97 3.97 -1.65", "Si -1.26 -4.17 -1.64", "Si 1.26 4.17 -1.64", "Si 4.17 1.26 -1.64", "Si -4.17 -1.26 -1.64", "Si -1.43 -1.42 -4.40", "Si 1.43 1.42 -4.40"]}, "heaped": {"shape": "three-dimensional", "raised_atoms": 1, "distances_between_neighbours_ang": [2.49, 2.7, 2.7, 2.77, 2.77, 2.81, 2.81, 2.84, 3.01, 3.19], "each_atom's_nearest_in_the_slab_ang": ["Si 2.47, Si 2.55, Si 2.57", "Si 2.64, Si 2.68, Si 2.68, Si 2.79, Si 2.79", "Si 2.53, Si 2.59, Si 2.59, Si 2.85", "Si 2.47, Si 2.55, Si 2.57", "Si 2.96, Si 2.97", "Si 2.65, Si 2.65, Si 2.66, Si 2.66, Si 2.80"], "heights_over_the_clean_slab's_highest_atom_but_H_ang": [0.92, -0.8, -1.08, 0.92, 1.23, -0.09], "largest_move_of_a_slab_atom_but_H_ang": 0.91, "bader_charge_e": 5.06, "atoms'_Hirshfeld_moments_muB": [0.2, -0.3, 0.2, 0.2, 2.0, 1.5], "moment_of_the_cell_muB": 4.0, "highest_filled_and_lowest_empty_level_on_the_mesh_from_the_vacuum_eV": [-4.19, -3.78], "binding_within_the_cluster_lifted_off_and_frozen_eV": 10.58, "binding_of_that_frozen_cluster_to_the_slab_eV": 17.76, "distance_to_its_periodic_image_ang": 7.0, "atoms_from_its_middle_ang": ["Ti 1.33 -0.68 0.74", "Ti -0.84 -0.84 -0.98", "Ti 1.29 1.29 -1.26", "Ti -0.68 1.33 0.74", "Ti 1.94 1.94 1.05", "Ti -3.04 -3.04 -0.27"], "nearest_slab_atoms_ang": ["Si 3.56 -0.21 -0.20", "Si -0.21 3.56 -0.20", "Si 0.16 0.16 -3.22", "Si 1.71 -1.23 -1.72", "Si -1.23 1.71 -1.72", "Si -2.98 0.79 -0.27", "Si 0.79 -2.98 -0.27", "Si -3.85 -0.95 -1.69", "Si -0.95 -3.85 -1.69", "Si -2.04 -5.51 -0.26", "Si -5.51 -2.04 -0.26", "Si -2.52 -2.52 -2.98", "Si 2.97 2.97 -2.84", "Si 1.62 1.62 -4.33", "Si 1.54 4.47 -1.58", "Si 4.47 1.54 -1.58"]}, "reacted": {"shape": "three-dimensional", "distances_between_neighbours_ang": [2.65, 2.76, 2.85, 2.87, 2.95, 2.97, 3.35, 3.5], "each_atom's_nearest_in_the_slab_ang": ["Si 2.48, Si 2.50, Si 2.54, Si 2.62", "Si 2.56, Si 2.65, Si 2.67, Si 2.67, Si 2.83", "Si 2.46, Si 2.46, Si 2.55, Si 2.66, Si 2.74, Si 2.76", "Si 2.43, Si 2.52, Si 2.56, Si 2.60, Si 2.64, Si 2.71", "Si 2.64, Si 2.72, Si 2.79, Si 2.80, Si 2.80", "Si 2.54, Si 2.62, Si 2.64, Si 2.65, Si 2.66, Si 2.86"], "heights_over_the_clean_slab's_highest_atom_but_H_ang": [0.81, -0.73, -1.57, -0.04, 0.33, 0.0], "slab_bonds_parted": {"Si–Si": 5}, "largest_move_of_a_slab_atom_but_H_ang": 2.05, "bader_charge_e": 7.01, "atoms'_Hirshfeld_moments_muB": [0.0, 0.4, 0.1, 0.2, 1.0, 0.1], "moment_of_the_cell_muB": 2.0, "highest_filled_and_lowest_empty_level_on_the_mesh_from_the_vacuum_eV": [-4.5, -4.27], "distance_to_its_periodic_image_ang": 5.8, "atoms_from_its_middle_ang": ["Ti 0.75 -2.13 1.01", "Ti -1.48 -1.62 -0.53", "Ti 1.19 -0.64 -1.37", "Ti -2.62 0.92 0.16", "Ti 2.48 0.69 0.53", "Ti -0.32 2.77 0.20"], "nearest_slab_atoms_ang": ["Si -0.81 0.80 -1.45", "Si -0.22 -2.04 -2.83", "Si 3.01 -2.30 0.01", "Si -0.48 -4.16 0.23", "Si -3.94 -1.21 0.04", "Si -0.18 0.23 0.89", "Si 1.33 2.09 -1.61", "Si 2.63 0.73 -2.97", "Si -4.36 2.27 -1.14", "Si -2.85 3.51 0.29", "Si 1.11 -3.30 -1.31", "Si 2.29 3.30 0.17", "Si -2.99 0.83 -2.52", "Si 3.95 -0.60 -1.46", "Si 5.25 0.56 0.19", "Si 1.09 -0.59 -4.17", "Si -1.60 5.00 -1.06", "Si -0.26 3.59 -2.60"]}}, "states_in_HSE06+D3(BJ)": {"flat": {"moment_of_the_cell_muB": 2.0, "highest_filled_and_lowest_empty_level_on_the_mesh_from_the_vacuum_eV": [-4.3, -3.76]}, "heaped": {"moment_of_the_cell_muB": 4.0, "highest_filled_and_lowest_empty_level_on_the_mesh_from_the_vacuum_eV": [-4.27, -3.61]}, "clean slab": {"band_edges_from_the_vacuum_on_a_2x2_mesh_through_Gamma_eV": [-5.52, -4.79]}, "D3's_part_of_heaped_less_flat_which_can_jump_with_coordination_eV": -0.11}, "lone_adatom": {"binding_against_the_free_atom_eV": {"r²SCAN+rVV10": 5.09, "PBEsol": 5.98, "rev-vdW-DF2": 5.41, "HSE06+D3(BJ)": 4.53}, "in_r²SCAN+rVV10": {"each_atom's_nearest_in_the_slab_ang": ["Si 2.40, Si 2.40, Si 2.42, Si 2.42, Si 2.65, Si 2.65"], "heights_over_the_clean_slab's_highest_atom_but_H_ang": [0.37], "largest_move_of_a_slab_atom_but_H_ang": 0.65, "bader_charge_e": 1.27, "atoms'_Hirshfeld_moments_muB": [0.0], "moment_of_the_cell_muB": 0.0, "highest_filled_and_lowest_empty_level_on_the_mesh_from_the_vacuum_eV": [-5.08, -4.49]}}, "free_atom's_unpaired_electrons": {"r²SCAN+rVV10": 4.0, "PBEsol": 4.0, "rev-vdW-DF2": 3.5, "HSE06+D3(BJ)": 2.0}, "bulk_metal_cohesive_energy_eV": {"r²SCAN+rVV10": 4.88, "PBEsol": 5.82, "rev-vdW-DF2": 5.38}, "clean_slab_in_r²SCAN+rVV10": {"band_edges_from_the_vacuum_on_a_2x2_mesh_through_Gamma_eV": [-5.36, -4.98]}, "other_runs": "Those of the lone adatom, the clean slab and the other references are in this pair's record of two atoms, and each smaller cluster's in its own.", "notes_on_the_results": {"doubts": ["An atom of the flat cluster of 5 lies 1.0 Å below the slab's highest atom but H, and so in the surface or a hollow of it.", "An atom of the heaped cluster of 5 lies 1.1 Å below the slab's highest atom but H, and so in the surface or a hollow of it.", "An atom of the flat cluster lies 1.1 Å below the slab's highest atom but H, and so in the surface or a hollow of it.", "An atom of the heaped cluster lies 1.1 Å below the slab's highest atom but H, and so in the surface or a hollow of it.", "The lone adatom is only metastable. A separate search found one that stretches or opens a bond of the surface, and is more strongly bound by 0.25 eV in PBEsol (4% of its binding) and 0.10 eV in rev-vdW-DF2 (2% of its binding).", "With 5 and 6 Ti a learned potential gave a lower structure that came too near its periodic image, such as an endless chain, so a larger cell may hold a lower and longer shape.", "With 2, 3, 5 and 6 Ti a reacted structure lies lower in r²SCAN+rVV10, so the intact ones that the energies use are only metastable.", "The program questioned the state or energy of the lone adatom in HSE06+D3(BJ) (dispersion_reference_change), the flat cluster in r²SCAN+rVV10 (unconfirmed_state), the flat cluster in HSE06+D3(BJ) (dispersion_reference_change, unconfirmed_state), the heaped cluster in HSE06+D3(BJ) (dispersion_reference_change) and the clean slab in HSE06+D3(BJ) (dispersion_reference_change)."]}, "run_times": ["relaxations with a learned potential, and not DFT, 5 runs (78 atoms): 1 to 39 s each on one shared H100.", "search for a cluster's structures on the learned potential PET-MAD-S v1.6.0 (78 atoms): 528 s on 8 vCPUs (Intel Xeon).", "search for a cluster's structures on the learned potential PET-OMat-S v1.0.0 (78 atoms): 295 s on 8 vCPUs (Intel Xeon).", "r²SCAN+rVV10 points of a first look at a cluster, in the DFT code, 8 runs (78 atoms): 126 to 256 s each on 8 vCPUs (AMD EPYC, AMD EPYC 9755, Intel Xeon).", "r²SCAN+rVV10 points of a first look at a cluster (first steps chosen on PET-MAD-S v1.6.0, corrected to them), in the DFT code, 9 runs (78 atoms): 103 to 405 s each on 8 vCPUs (AMD EPYC, AMD EPYC 9755, Intel Xeon).", "r²SCAN+rVV10 points of a first look at a cluster (first steps chosen on PET-OMat-S v1.0.0, corrected to them), in the DFT code, 7 runs (78 atoms): 85 to 476 s each on 8 vCPUs (AMD EPYC, AMD EPYC 9755, Intel Xeon).", "r²SCAN+rVV10 points that relax a cluster, in the DFT code, 3 runs (78 atoms): 113 to 267 s each on 8 vCPUs (AMD EPYC).", "r²SCAN+rVV10 points that relax a cluster (first steps chosen on PET-OMat-S v1.0.0, corrected to them), in the DFT code, 2 runs (78 atoms): 63 to 302 s each on 8 vCPUs (AMD EPYC, AMD EPYC 9755).", "r²SCAN+rVV10 points that relax a cluster (first steps chosen on PET-MAD-S v1.6.0, corrected to them), in the DFT code, 2 runs (78 atoms): 70 to 249 s each on 8 vCPUs (AMD EPYC).", "r²SCAN+rVV10 points that relax a cluster, with the search for lower states, in the DFT code, 2 runs (78 atoms): 615 to 1,182 s each on 16 vCPUs (AMD EPYC).", "r²SCAN+rVV10 points that relax a cluster, with the search for lower states (first steps chosen on PET-OMat-S v1.0.0, corrected to them), in the DFT code (78 atoms): 494 s on 16 vCPUs (Intel Xeon).", "PBEsol points that relax a cluster, with the search for lower states, in the DFT code, 2 runs (78 atoms): 354 to 698 s each on 16 vCPUs (AMD EPYC, Intel Xeon).", "rev-vdW-DF2 points that relax a cluster, with the search for lower states, in the DFT code, 2 runs (78 atoms): 445 to 748 s each on 16 vCPUs (AMD EPYC 9755, Intel Xeon 6975P-C).", "HSE06+D3(BJ) single point of a cluster on its slab, with the search for lower states, in the DFT code, 2 runs (78 atoms): 3,548 to 8,381 s each on 32 vCPUs (AMD EPYC, AMD EPYC 9755).", "r²SCAN+rVV10 single points of a cluster lifted off its slab, with the search for lower states, in the DFT code, 2 runs (6 atoms): 2,502 to 2,587 s each on 8 vCPUs (AMD EPYC 9755)."]}